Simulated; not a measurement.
{"formula": "VPd6Au5", "space_group": "Immm", "property": "orbital make-up of the electronic states", "method": {"name": "r²SCAN, with Löwdin's projections of the states", "program": "our DFT code", "known_error": "In our tests on 61 crystals, our DFT code and VASP agreed within 0.05 eV on a centre and 1 point on a share nine times in ten, but another choice of orbitals often changes a share by 10 to 60% of itself, and typically moves a centre by 0.1 eV, or by 0.3 for an early metal's d and 0.7 for a metal's p."}, "notes": ["Our DFT code projects the states on free atoms' orbitals, made orthogonal by Löwdin's method, and our own script averages over energy, so counts and shares are approximate.", "A shell's centre is the mean energy of the middle 80% of its filled states, over all its element's atoms, and its marks are the means around their 10% and 90% points. Its count includes its share of the bonds, so a formally empty shell has one too.", "Energies are from the Fermi level, and states are counted down to −12 eV, or −17 for V 3d. A shell may have gaps between its marks, so its centre is a mean and needn't be a level. Weight in a distant band can pull a mark far out, and the centre too.", "Densities of states are of both spins, and are converged to about 5%, except beside narrow peaks and in dips. Those at the Fermi level are averaged over about 0.1 eV, so beside a steep edge they take in its tail.", "The rest of the states lies in shells that aren't named, such as most elements' outer s, or in no orbital, as between the atoms. Most metals' empty p shells aren't projected on, so their neighbours' counts and shares take in part of that weight.", "These states are calculated without spin–orbit coupling, which would split Au 5d.", "The remaining notes are on the crystal's structure and ground state.", "r²SCAN can give a metal moments that are too large, or that the real one lacks, and can choose the wrong order."], "caution": "The crystal's structure or ground state is in some doubt; see the notes after the results.", "structure": {"cell": {"a": 4.052, "b": 7.758, "c": 12.126}, "sites": [["V", "2a", 0, 0, 0], ["Pd", "4h", 0, 0.2574, 0.5], ["Pd", "8l", 0, 0.2452, 0.1637], ["Au", "2d", 0.5, 0, 0.5], ["Au", "4i", 0, 0, 0.3337], ["Au", "4j", 0.5, 0, 0.1639]], "relaxed_in": "r²SCAN", "starting_structure": "a guess, made by putting other elements into another crystal's structure, and relaxing or resizing it with learned potentials"}, "values": {"filled_shells": {"V 3d": {"electrons_per_atom": 3.6, "centre_eV": -1.8, "lower_mark_eV": -4.6, "upper_mark_eV": -0.2}, "Pd 4d": {"electrons_per_atom": 9.4, "centre_eV": -2.38, "lower_mark_eV": -5.0, "upper_mark_eV": -0.7}, "Au 5d": {"electrons_per_atom": 9.7, "centre_eV": -4.19, "lower_mark_eV": -5.8, "upper_mark_eV": -1.6}}, "states_at_the_fermi_level_per_eV_per_atom": 0.41, "mean_states_per_eV_per_atom_in_ranges_from_the_fermi_level": {"−1.5 to 0 eV": 1.36, "−0.3 to 0 eV": 0.65, "0 to 0.3 eV": 0.37, "0 to 1.5 eV": 0.42}, "shares_at_the_fermi_level_percent": {"Pd 4d": 45, "V 3d": 21, "Au 5d": 11, "the rest": 23}, "states_at_the_fermi_level_per_eV_per_atom_of_its_element": {"V 3d": 1.0, "Pd 4d": 0.36, "Au 5d": 0.11}}, "ground_state": {"method": "r²SCAN", "program": "our DFT code", "energy_above_hull_meV_per_atom": 0, "magnetic_order": "antiferromagnetic", "kind_of_order_is_decided_in_this_method": false}, "notes_on_the_results": {"notes": ["Within 1.5 eV of the Fermi level the density of states, per eV and atom and averaged over about 0.1 eV, is highest (1.97) at the lower end of that range. Within 1.5 eV of the Fermi level it is lowest (0.35) at +1.20 eV.", "The remaining notes are on the crystal's structure and ground state.", "The magnetic order is undecided, since the states that were compared may fill their orbitals differently."]}, "run_times": {"this_property": ["Our DFT code, r²SCAN single point with density of states (24 atoms, 240 k-points, 8,100-point k-mesh for the density of states, spin-polarised): 28 min on 16 vCPUs (Intel Xeon)."]}}